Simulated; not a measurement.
{"material": "F-43m GaSb(110) on I4/mmm Ba₂SnO₄(001)", "family": "junctions of semiconductors and insulators", "design": {"substrate": "Ba2SnO4", "film": "GaSb", "fit": 1}, "method": "One abrupt interface between two stoichiometric slabs in vacuum, at 0 K, with the film strained to the substrate. Indices are on the axes of each space group's standard setting. Each crystal was relaxed beforehand in r²SCAN+rVV10 in VASP. The learned potential PET-MAD ranked its faces and endings, and with D3 chose the arrangement, and but for magnetic metals and some other magnets set the film's thinning and inner displacements and each slab's far face, which DFT holds as they are. r²SCAN+rVV10 in our DFT code (PAW, 480 eV, dipole correction) relaxed up to 6 Å on each side of the interface, and the same atoms of each slab alone, for up to three pairs of endings. The values are those of the pair with the highest work of separation less the cost of its two cuts, which is the potential's less what the bare slabs gain in DFT. Band edges are those of the unstrained bulk crystals in HSE06, plus any spin–orbit shift from r²SCAN in VASP, lined up by the atoms' potentials in each slab's middle, and followed to the interface along any field there.", "check_against_measurements": {"summary": "The valence offsets were compared with published measurements on 103 pairs, whatever face was measured, and the conduction offsets on 40, many of them derived from measured gaps. They were 0.91 and 0.93 eV off (root mean square). Half of the valence offsets were within 0.38 eV, but 19 missed by over 1 eV, and the worst by 3.9 eV. Sorted afterwards, those with a face that is said to be made neutral by a partly filled plane, or with a warning of a field, did no better than predicting no change, and those with a gap of over 6 eV were about 1.2 eV off. The work and the dipole are unchecked. About a fifth of the library was added after this comparison: most of its magnets, ordered alloys and semimetals, every crystal of over 24 atoms, and those with Pr, Nd or a noble gas.", "properties": {"valence offset": {"bar": "missed, with a mean error in a change of 0.92 eV, against a bar of 0.35 and 1.76 for predicting no change", "least_change_taken_as_resolved": "0.95 eV"}, "conduction offset": {"bar": "missed, with a mean error in a change of 0.70 eV, against a bar of 0.35 and 1.42 for predicting no change", "least_change_taken_as_resolved": "0.95 eV"}}}, "known_limit": "Our DFT code often warns that a k-mesh, which is shifted off Γ, lacks the crystal's symmetry. For 107 bulk crystals with that warning, the HSE06 gaps were within 0.1 eV of VASP's. Its effect on the slabs is untested.", "warnings": ["Nothing tests how far the two crystals would react in time, or whether this interface could be grown. Other faces, endings or oxygen contents can give very different values."], "caution": "Some of these results are doubtful; see the notes after them.", "substrate": {"formula": "Ba2SnO4", "space_group": "I4/mmm", "lattice_lengths_A": [4.144, 4.144, 13.277], "face": "(001)", "cells_in_the_ending": 1, "outer_planes_before_relaxing": "BaO, SnO₂ at 2.1 Å", "on_the_relaxed_bare_face": "each element's outermost atom lies at a depth of 0.0 Å for O, 0.1 Å for Ba and 2.0 Å for Sn", "hse06_gap_eV": 4.42, "r2scan_rvv10_gap_without_spin_orbit_coupling_eV": 3.47, "spin_orbit_coupling_included": true, "bare_ionisation_energy_eV": 4.86, "bare_electron_affinity_eV": 0.44}, "film": {"formula": "GaSb", "space_group": "F-43m", "lattice_lengths_A": [6.11, 6.11, 6.11], "face": "(110)", "cells_in_the_ending": 1, "outer_planes_before_relaxing": "GaSb, GaSb at 2.2 Å", "on_the_relaxed_bare_face": "each element's outermost atom lies at a depth of 0.0 Å for Sb and 0.8 Å for Ga", "note": "The lattice lengths are the unstrained crystal's, and the bare levels the strained film's.", "hse06_gap_eV": 0.61, "r2scan_rvv10_gap_without_spin_orbit_coupling_eV": 0.49, "spin_orbit_coupling_included": true, "bare_ionisation_energy_eV": 4.53, "bare_electron_affinity_eV": 3.92}, "fit": "2 cells of GaSb(110) on 3 of Ba₂SnO₄(001), with [1-10] along [010], in 51.5 Å² and 107 atoms; the film is strained by +1.7% and −4.1% in the plane and +0.2% along its normal", "values": {"valence_offset_eV": 2.8, "conduction_offset_eV": -1.0, "work_of_separation_J_per_m2": 0.34, "shortest_distance_across_A": 2.12, "interface_dipole_eV": 2.48, "alignment": "straddling (type I), with the lower conduction edge in GaSb and the higher valence edge in GaSb"}, "standard_errors": {}, "definitions": {"valence_offset_eV": "The film's valence edge less the substrate's.", "conduction_offset_eV": "The film's conduction edge less the substrate's.", "work_of_separation_J_per_m2": "The energy to part the interface into two relaxed slabs, with the film still strained.", "shortest_distance_across_A": "The shortest distance between an atom of the substrate and one of the film.", "interface_dipole_eV": "How far joining raises the film's levels against the substrate's, from where a common vacuum level puts them."}, "search": ["the learned potential PET-MAD, with D3's dispersion, relaxed 32 placings, and has a work of separation of 0.32 J/m² for this one", "Ba₂SnO₄ ends, before relaxing and in one cell of its face, in BaO, SnO₂ at 2.1 Å", "GaSb ends, before relaxing and in one cell of its face, in GaSb, GaSb at 2.2 Å"], "other_endings": [], "bonding": "shortest distance across 2.12 Å (Sb–O, the film's atom first); contacts within 1.17 times their covalent radii and 0.7 Å of both atoms' shortest: Sb–O 1.9 per nm² at 2.12 Å, Sb–Ba 1.9 per nm² at 3.51 Å, Ga–Ba 1.9 per nm² at 3.87 Å", "structure": {"cell_A": [[4.144, 0.0, 0.0], [0.0, 12.431, 0.0], [0.0, 0.0, 56.0]], "symbols": "O Ba Sn O O Ba O O Ba Sn O O Ba O O Ba Sn O O Ba O O Ba Sn O O Ba O O Ba Sn O O Ba O O Ba Sn O O Ba O O Ba Sn O O Ba O O Ba Sn O O Ba O O Ba Sn O O Ba O Ga Sb Ga Sb Ga Sb Ga Sb Ga Sb Ga Sb Ga Sb Ga Sb Ga Sb Ga Sb Ga Sb Ga Sb Ga Sb Ga Sb Ga Sb Ga Sb Ga Sb Ga Sb Ga Sb Ga Sb Ga Sb Ga Sb", "substrate_atoms": 63, "positions_from_the_learned_potential_A": [[4.14, 0.0, 6.81], [2.07, 2.07, 6.91], [4.14, 0.0, 8.85], [2.07, 0.0, 8.86], [4.14, 2.07, 8.86], [2.07, 2.07, 10.8], [4.14, 0.0, 10.92], [2.07, 2.07, 13.42], [0.0, 0.0, 13.54], [2.07, 2.07, 15.49], [0.0, 2.07, 15.49], [2.07, 0.0, 15.49], [4.14, 4.14, 17.44], [2.07, 2.07, 17.56], [4.13, 12.4, 20.1], [2.07, 2.06, 20.18], [4.13, 0.0, 22.17], [2.06, 12.42, 22.28], [0.0, 2.04, 22.16], [2.07, 2.22, 24.14], [4.13, 4.15, 24.11], [4.14, 4.15, 6.81], [2.07, 6.22, 6.91], [4.14, 4.14, 8.85], [2.07, 4.14, 8.86], [4.14, 6.22, 8.86], [2.07, 6.22, 10.8], [4.14, 4.15, 10.92], [2.07, 6.22, 13.42], [0.0, 4.14, 13.54], [2.07, 6.22, 15.49], [0.0, 6.22, 15.49], [2.07, 4.14, 15.49], [4.14, 8.29, 17.44], [2.07, 6.22, 17.56], [0.01, 4.09, 20.03], [2.08, 6.21, 20.16], [0.01, 4.14, 22.09], [2.08, 4.13, 22.08], [0.02, 6.22, 22.03], [2.17, 6.18, 24.07], [0.0, 8.26, 24.14], [4.14, 8.29, 6.81], [2.07, 10.36, 6.91], [4.14, 8.29, 8.85], [2.07, 8.29, 8.86], [4.14, 10.36, 8.86], [2.07, 10.36, 10.8], [4.14, 8.29, 10.92], [2.07, 10.36, 13.42], [0.0, 8.29, 13.54], [2.07, 10.36, 15.49], [0.0, 10.36, 15.49], [2.07, 8.29, 15.49], [4.14, 12.43, 17.44], [2.07, 10.36, 17.56], [0.01, 8.38, 20.06], [2.07, 10.37, 20.19], [0.01, 8.28, 22.11], [2.08, 8.3, 22.1], [0.0, 10.39, 22.27], [2.09, 10.16, 24.14], [4.05, 0.16, 24.35], [2.87, 1.18, 48.37], [0.8, 12.29, 49.19], [0.81, 11.01, 46.84], [2.88, 9.4, 46.7], [2.88, 1.64, 44.56], [0.81, 0.04, 44.6], [0.81, 10.98, 42.41], [2.88, 9.38, 42.41], [2.88, 1.65, 40.25], [0.81, 0.06, 40.25], [0.81, 10.98, 38.09], [2.88, 9.38, 38.09], [2.88, 1.65, 35.92], [0.81, 0.06, 35.92], [0.81, 10.98, 33.76], [2.88, 9.38, 33.76], [2.83, 1.67, 31.6], [0.77, 0.09, 31.65], [1.17, 11.32, 29.32], [3.17, 9.65, 29.51], [2.15, 0.71, 27.74], [0.09, 12.21, 26.4], [2.87, 7.4, 48.37], [0.8, 6.07, 49.19], [0.81, 4.79, 46.84], [2.88, 3.18, 46.7], [2.88, 7.85, 44.56], [0.81, 6.25, 44.6], [0.81, 4.76, 42.41], [2.88, 3.17, 42.41], [2.88, 7.87, 40.25], [0.81, 6.28, 40.25], [0.81, 4.76, 38.09], [2.88, 3.17, 38.09], [2.88, 7.87, 35.92], [0.81, 6.28, 35.92], [0.81, 4.76, 33.76], [2.88, 3.17, 33.76], [2.94, 7.88, 31.55], [0.84, 6.22, 31.54], [0.66, 4.59, 29.38], [2.68, 2.93, 29.29], [2.8, 7.59, 28.0], [0.72, 6.22, 27.29]], "relaxed_positions_A": [[4.14, 0.0, 6.81], [2.07, 2.07, 6.91], [4.14, 0.0, 8.85], [2.07, 0.0, 8.86], [4.14, 2.07, 8.86], [2.07, 2.07, 10.8], [4.14, 0.0, 10.92], [2.07, 2.07, 13.42], [0.0, 0.0, 13.54], [2.07, 2.07, 15.49], [0.0, 2.07, 15.49], [2.07, 0.0, 15.49], [4.14, 4.14, 17.44], [2.07, 2.07, 17.56], [4.13, 12.4, 20.11], [2.07, 2.05, 20.2], [4.13, 0.01, 22.18], [2.06, 12.43, 22.28], [0.0, 2.05, 22.13], [2.07, 2.24, 24.17], [4.13, 4.15, 24.09], [4.14, 4.15, 6.81], [2.07, 6.22, 6.91], [4.14, 4.14, 8.85], [2.07, 4.14, 8.86], [4.14, 6.22, 8.86], [2.07, 6.22, 10.8], [4.14, 4.15, 10.92], [2.07, 6.22, 13.42], [0.0, 4.14, 13.54], [2.07, 6.22, 15.49], [0.0, 6.22, 15.49], [2.07, 4.14, 15.49], [4.14, 8.29, 17.44], [2.07, 6.22, 17.56], [0.01, 4.1, 20.02], [2.08, 6.22, 20.17], [0.01, 4.14, 22.08], [2.08, 4.14, 22.07], [0.02, 6.22, 22.02], [2.16, 6.17, 24.07], [-0.0, 8.26, 24.12], [4.14, 8.29, 6.81], [2.07, 10.36, 6.91], [4.14, 8.29, 8.85], [2.07, 8.29, 8.86], [4.14, 10.36, 8.86], [2.07, 10.36, 10.8], [4.14, 8.29, 10.92], [2.07, 10.36, 13.42], [0.0, 8.29, 13.54], [2.07, 10.36, 15.49], [0.0, 10.36, 15.49], [2.07, 8.29, 15.49], [4.14, 12.43, 17.44], [2.07, 10.36, 17.56], [0.01, 8.38, 20.05], [2.07, 10.39, 20.21], [0.02, 8.29, 22.1], [2.08, 8.3, 22.09], [0.01, 10.4, 22.27], [2.1, 10.13, 24.16], [4.05, 0.22, 24.32], [2.86, 1.18, 48.37], [0.79, 12.28, 49.18], [0.8, 11.0, 46.83], [2.86, 9.39, 46.69], [2.87, 1.63, 44.55], [0.8, 0.03, 44.59], [0.79, 10.97, 42.41], [2.86, 9.37, 42.41], [2.87, 1.64, 40.24], [0.79, 0.05, 40.24], [0.79, 10.97, 38.08], [2.86, 9.37, 38.08], [2.87, 1.64, 35.91], [0.79, 0.05, 35.91], [0.79, 10.97, 33.75], [2.86, 9.37, 33.75], [2.82, 1.65, 31.6], [0.76, 0.07, 31.62], [1.1, 11.29, 29.29], [3.11, 9.62, 29.49], [2.17, 0.73, 27.73], [0.15, 12.2, 26.38], [2.86, 7.39, 48.37], [0.79, 6.06, 49.18], [0.8, 4.79, 46.83], [2.86, 3.17, 46.69], [2.87, 7.84, 44.55], [0.8, 6.24, 44.59], [0.79, 4.75, 42.41], [2.86, 3.16, 42.41], [2.87, 7.86, 40.24], [0.79, 6.27, 40.24], [0.79, 4.75, 38.08], [2.86, 3.16, 38.08], [2.87, 7.86, 35.91], [0.79, 6.27, 35.91], [0.79, 4.75, 33.75], [2.86, 3.16, 33.75], [2.9, 7.86, 31.55], [0.81, 6.21, 31.53], [0.67, 4.57, 29.4], [2.71, 2.93, 29.29], [2.79, 7.55, 27.98], [0.71, 6.17, 27.27]], "largest_force_eV_per_A": 0.02}, "notes_on_the_results": {"warnings": ["The joined cell has rearranged, moving an atom of Ga in GaSb by 1.2 Å, and another search could end elsewhere."]}, "run_times": ["structure search with the learned potential PET-MAD and D3 (107 atoms): 299 s on 16 vCPUs (AMD EPYC).", "r²SCAN+rVV10 potentials and edges of a bulk crystal in our DFT code, 2 runs (2 to 7 atoms): 4 to 5 s each on 16 vCPUs (AMD EPYC).", "HSE06 band edges of a bulk crystal in our DFT code, 2 runs (2 to 7 atoms): 8 s each on 16 vCPUs (AMD EPYC, Intel Xeon).", "r²SCAN+rVV10 relaxation of a slab in our DFT code, 3 runs (44 to 107 atoms): 53 to 449 s each on 16 vCPUs (AMD EPYC, Intel Xeon).", "r²SCAN+rVV10 single point of a slab in our DFT code, 3 runs (44 to 107 atoms): 27 to 461 s each on 16 vCPUs (Intel Xeon)."]}